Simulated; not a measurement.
{"series": "Clusters of 6 atoms on monolayer WSe₂", "what_changes": "the metal", "about": "These values are gathered from the members' own records, and the series may have further members that aren't given here. A pair of members is compared in the methods that have both. The methods disagree on it if two put it in opposite orders, each by more than any stated margin, and it's otherwise too close to tell if one is within that margin. Signs are counted likewise. A percentage is null where the mean size is within the margin. Agreement between methods doesn't show that they're right.", "quantities": [{"quantity": "heaped less flat, for the whole cluster (positive if flat is lower), in eV", "methods_and_checks": ["Slab DFT in our DFT code, on the lowest flat and heaped clusters that a search with learned potentials and DFT found. Each semilocal method relaxed those, and any hybrid's or VASP's values are single points. A positive binding is a gain. One that breaks or much stretches a bond of the slab counts as reacted, and is used only where no other was found, or where most clusters react. A cluster is heaped if an atom sits on top of others, or stands over 1.2 Å above one and clearly further from the slab, so an upright one counts. Any other is called flat, and can be tilted, puckered or even three-dimensional. Either may be a saddle. This method missed our own marks against measurements. In r²SCAN+rVV10, dimers' binding on metals had a median error of 47% (0.09 eV; always guessing the measured median gives 34%), too strong in 6 of 14, with the right sign in 10 of 11 changes over 0.1 eV. Lone atoms' binding, nearly all on metals, had a median error of 26% (0.53 eV; always guessing the measured median gives 15%), too strong in 21 of 26, with the right sign in 48 of 62 changes over 0.1 eV. Whether the flat cluster of six is the lower gave the observed wetting in 50 of 59 pairs, and wrongly said 'wets' in 9 and 'does not wet' in 0, while guessing that metals alone are wetted gets 50. No nitride, silica or passivated face was among these. The search can miss a form's lowest cluster, and the slab, its mesh or a sheet's cell can be too small. A search of twice the effort from another seed, on 25 random pairs whose surface mostly stays intact, ended over 0.1 eV lower for 8 of 129 structures and as much higher for 1 (by at most 1.2 eV, or 11% of that one's binding against free atoms). It found 6 forms that the first hadn't, and missed 3. With a denser mesh (and a metal one layer thicker) or a wider sheet, the binding per atom of 12 clusters of four against free atoms moved by at most 0.09 eV (2%). Heaped less flat moved by at most 0.11 eV (10% of its mean size), but for one case whose new search missed the lowest heap, by 2.0 eV."], "members": [{"member": "Ag", "note": "Its flat form's atoms differ in height by 0.9 Å, so that form isn't a level layer. Its own record lists doubts.", "r²SCAN+rVV10": -0.23, "PBEsol": -0.25, "rev-vdW-DF2": -0.12, "HSE06+D3(BJ)": -0.17}, {"member": "Al", "note": "Its flat form's atoms differ in height by 0.9 Å, so that form isn't a level layer. Its own record lists doubts.", "r²SCAN+rVV10": -0.97, "PBEsol": -1.01, "rev-vdW-DF2": -0.81, "HSE06+D3(BJ)": -0.7}, {"member": "Au", "note": "Its flat form's atoms differ in height by 0.9 Å, so that form isn't a level layer. Its own record lists doubts.", "r²SCAN+rVV10": -0.05, "PBEsol": -0.2, "rev-vdW-DF2": -0.08, "HSE06+D3(BJ)": 0.33}, {"member": "Bi", "note": "Its own record lists doubts.", "r²SCAN+rVV10": -2.12, "PBEsol": -2.22, "rev-vdW-DF2": -1.91, "HSE06+D3(BJ)": -2.01}, {"member": "Co", "note": "A reacted structure lies 1.7 eV lower in r²SCAN+rVV10. Its own record lists doubts.", "r²SCAN+rVV10": -0.73, "PBEsol": -2.2, "rev-vdW-DF2": -1.72, "HSE06+D3(BJ)": 0.81}, {"member": "Cu", "r²SCAN+rVV10": -0.21, "PBEsol": -0.24, "rev-vdW-DF2": -0.13, "HSE06+D3(BJ)": -0.14}, {"member": "In", "note": "Its own record lists doubts.", "r²SCAN+rVV10": -0.12, "PBEsol": -0.37, "rev-vdW-DF2": -0.24, "HSE06+D3(BJ)": 0.26}, {"member": "Ir", "note": "Its own record lists doubts.", "r²SCAN+rVV10": -1.54, "PBEsol": -1.53, "rev-vdW-DF2": -1.34, "HSE06+D3(BJ)": -1.53}, {"member": "Mg", "note": "A reacted structure lies 1.0 eV lower in r²SCAN+rVV10. Its own record lists doubts.", "r²SCAN+rVV10": 0.07, "PBEsol": 0.21, "rev-vdW-DF2": 0.33, "HSE06+D3(BJ)": 0.42}, {"member": "Mn", "note": "Its flat form's atoms differ in height by 1.0 Å, so that form isn't a level layer. Its own record lists doubts.", "r²SCAN+rVV10": -0.16, "PBEsol": -0.85, "rev-vdW-DF2": -0.68, "HSE06+D3(BJ)": 0.04}, {"member": "Mo", "note": "Its own record lists doubts.", "r²SCAN+rVV10": -2.11, "PBEsol": -2.49, "rev-vdW-DF2": -2.03, "HSE06+D3(BJ)": -1.32}, {"member": "Nb", "note": "Its own record lists doubts.", "r²SCAN+rVV10": -2.35, "PBEsol": -2.4, "rev-vdW-DF2": -2.07, "HSE06+D3(BJ)": -2.29}, {"member": "Ni", "note": "Its flat form's atoms differ in height by 1.2 Å, so that form isn't a level layer. Its own record lists doubts.", "r²SCAN+rVV10": -1.36, "PBEsol": -0.71, "rev-vdW-DF2": -1.05, "HSE06+D3(BJ)": -1.2}, {"member": "Pd", "note": "Its own record lists doubts.", "r²SCAN+rVV10": -0.31, "PBEsol": 0.07, "rev-vdW-DF2": -0.43, "HSE06+D3(BJ)": 0.43}, {"member": "Pt", "note": "Its own record lists doubts.", "r²SCAN+rVV10": -1.34, "PBEsol": -1.18, "rev-vdW-DF2": -1.13, "HSE06+D3(BJ)": -1.2}, {"member": "Re", "note": "Its own record lists doubts.", "r²SCAN+rVV10": -3.25, "rev-vdW-DF2": -2.92, "HSE06+D3(BJ)": -2.66}, {"member": "Ru", "note": "Its own record lists doubts.", "r²SCAN+rVV10": -2.32, "PBEsol": -2.0, "rev-vdW-DF2": -1.54, "HSE06+D3(BJ)": -2.18}, {"member": "Sb", "note": "Its flat form's atoms differ in height by 1.1 Å, so that form isn't a level layer. Its own record lists doubts.", "r²SCAN+rVV10": -1.9, "PBEsol": -1.87, "rev-vdW-DF2": -1.64}, {"member": "Sn", "note": "Its flat form's atoms differ in height by 1.1 Å, so that form isn't a level layer. Its own record lists doubts.", "r²SCAN+rVV10": -1.1, "PBEsol": -1.14, "rev-vdW-DF2": -0.96, "HSE06+D3(BJ)": -0.63}, {"member": "Ta", "note": "Its own record lists doubts.", "r²SCAN+rVV10": -3.93, "PBEsol": -4.14, "rev-vdW-DF2": -3.69, "HSE06+D3(BJ)": -3.82}, {"member": "Ti", "note": "Its flat form's atoms differ in height by 1.2 Å, so that form isn't a level layer. A reacted structure lies 1.7 eV lower in r²SCAN+rVV10. Its own record lists doubts.", "r²SCAN+rVV10": -1.31, "PBEsol": -1.05, "rev-vdW-DF2": -1.08, "HSE06+D3(BJ)": -1.05}, {"member": "W", "note": "Its own record lists doubts.", "PBEsol": -3.25, "rev-vdW-DF2": -2.75, "HSE06+D3(BJ)": -2.53}, {"member": "Zn", "note": "Its own record lists doubts.", "r²SCAN+rVV10": 0.26, "PBEsol": 0.24, "rev-vdW-DF2": 0.17, "HSE06+D3(BJ)": 0.37}]}, {"quantity": "binding per atom, against lone adatoms, in eV"}, {"quantity": "energy per atom over the bulk metal, in eV", "methods_and_checks": ["Slab DFT in our DFT code, on the lowest flat and heaped clusters that a search with learned potentials and DFT found. Each semilocal method relaxed those, and any hybrid's or VASP's values are single points. A positive binding is a gain. One that breaks or much stretches a bond of the slab counts as reacted, and is used only where no other was found, or where most clusters react. A cluster is heaped if an atom sits on top of others, or stands over 1.2 Å above one and clearly further from the slab, so an upright one counts. Any other is called flat, and can be tilted, puckered or even three-dimensional. Either may be a saddle. This method missed our own marks against measurements. In r²SCAN+rVV10, dimers' binding on metals had a median error of 47% (0.09 eV; always guessing the measured median gives 34%), too strong in 6 of 14, with the right sign in 10 of 11 changes over 0.1 eV. Lone atoms' binding, nearly all on metals, had a median error of 26% (0.53 eV; always guessing the measured median gives 15%), too strong in 21 of 26, with the right sign in 48 of 62 changes over 0.1 eV. Whether the flat cluster of six is the lower gave the observed wetting in 50 of 59 pairs, and wrongly said 'wets' in 9 and 'does not wet' in 0, while guessing that metals alone are wetted gets 50. No nitride, silica or passivated face was among these. The search can miss a form's lowest cluster, and the slab, its mesh or a sheet's cell can be too small. A search of twice the effort from another seed, on 25 random pairs whose surface mostly stays intact, ended over 0.1 eV lower for 8 of 129 structures and as much higher for 1 (by at most 1.2 eV, or 11% of that one's binding against free atoms). It found 6 forms that the first hadn't, and missed 3. With a denser mesh (and a metal one layer thicker) or a wider sheet, the binding per atom of 12 clusters of four against free atoms moved by at most 0.09 eV (2%). Heaped less flat moved by at most 0.11 eV (10% of its mean size), but for one case whose new search missed the lowest heap, by 2.0 eV."], "members": [{"member": "Ag", "note": "Its flat form's atoms differ in height by 0.9 Å, so that form isn't a level layer. Its own record lists doubts.", "r²SCAN+rVV10": 1.25, "PBEsol": 1.19, "rev-vdW-DF2": 1.06}, {"member": "Al", "note": "Its flat form's atoms differ in height by 0.9 Å, so that form isn't a level layer. Its own record lists doubts.", "r²SCAN+rVV10": 1.42, "PBEsol": 1.34, "rev-vdW-DF2": 1.2}, {"member": "Au", "note": "Its flat form's atoms differ in height by 0.9 Å, so that form isn't a level layer. Its own record lists doubts.", "r²SCAN+rVV10": 1.34, "PBEsol": 1.24, "rev-vdW-DF2": 1.13}, {"member": "Co", "note": "A reacted structure lies 1.7 eV lower in r²SCAN+rVV10. Its own record lists doubts.", "r²SCAN+rVV10": 2.14, "PBEsol": 2.15, "rev-vdW-DF2": 2.05}, {"member": "Cu", "r²SCAN+rVV10": 1.59, "PBEsol": 1.51}, {"member": "Fe", "note": "Its own record lists doubts.", "r²SCAN+rVV10": 2.15, "PBEsol": 2.15, "rev-vdW-DF2": 2.08}, {"member": "Ir", "note": "Its own record lists doubts.", "r²SCAN+rVV10": 2.96, "PBEsol": 2.99, "rev-vdW-DF2": 2.82}, {"member": "Mg", "note": "A reacted structure lies 1.0 eV lower in r²SCAN+rVV10. Its own record lists doubts.", "r²SCAN+rVV10": 1.05, "PBEsol": 0.93, "rev-vdW-DF2": 0.78}, {"member": "Mo", "note": "Its own record lists doubts.", "r²SCAN+rVV10": 2.86, "PBEsol": 2.76, "rev-vdW-DF2": 2.7}, {"member": "Nb", "note": "Its own record lists doubts.", "r²SCAN+rVV10": 2.49, "PBEsol": 2.46, "rev-vdW-DF2": 2.41}, {"member": "Ni", "note": "Its flat form's atoms differ in height by 1.2 Å, so that form isn't a level layer. Its own record lists doubts.", "r²SCAN+rVV10": 1.89, "PBEsol": 1.9, "rev-vdW-DF2": 1.78}, {"member": "Pd", "note": "Its own record lists doubts.", "r²SCAN+rVV10": 1.7, "PBEsol": 1.67, "rev-vdW-DF2": 1.57}, {"member": "Pt", "note": "Its own record lists doubts.", "r²SCAN+rVV10": 2.12, "PBEsol": 2.11, "rev-vdW-DF2": 1.98}, {"member": "Re", "note": "Its own record lists doubts.", "r²SCAN+rVV10": 3.44, "PBEsol": 3.36, "rev-vdW-DF2": 3.27}, {"member": "Ru", "note": "Its own record lists doubts.", "r²SCAN+rVV10": 2.87, "rev-vdW-DF2": 2.88}, {"member": "Ta", "note": "Its own record lists doubts.", "r²SCAN+rVV10": 2.94, "PBEsol": 2.8, "rev-vdW-DF2": 2.73}, {"member": "Ti", "note": "Its flat form's atoms differ in height by 1.2 Å, so that form isn't a level layer. A reacted structure lies 1.7 eV lower in r²SCAN+rVV10. Its own record lists doubts.", "r²SCAN+rVV10": 1.9, "PBEsol": 1.88, "rev-vdW-DF2": 1.84}, {"member": "W", "note": "Its own record lists doubts.", "r²SCAN+rVV10": 3.54, "PBEsol": 3.36, "rev-vdW-DF2": 3.27}, {"member": "Zn", "note": "Its own record lists doubts.", "r²SCAN+rVV10": 1.1, "PBEsol": 1.02, "rev-vdW-DF2": 0.76}]}]}